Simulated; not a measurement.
{"series": "added HF, on bare tetragonal SrTiO₃(001), TiO₂-ended", "what_changes": "the coverage", "about": "These values are gathered from the members' own records, and the series may have further members that aren't given here. A pair of members is compared in the methods that have both. The methods disagree on it if two put it in opposite orders, each by more than any stated margin, and it's otherwise too close to tell if one is within that margin. Signs are counted likewise. A percentage is null where the mean size is within the margin. Agreement between methods doesn't show that they're right.", "quantities": [{"quantity": "the mean energy of HF(g) → HF(surface, split or whole), in eV", "methods_and_checks": ["r²SCAN+rVV10, on the lowest structures that a search on learned potentials and DFT's relaxations found. A mean or a change counts from the starting surface. RPBE, rev-vdW-DF2 and HSE06 are single points on the r²SCAN+rVV10 structures and lattice, and of those only rev-vdW-DF2 has dispersion. The cell keeps the untreated lattice, so a modified layer can be strained. Energies have no zero-point, thermal or spin–orbit terms, and none is a barrier. These values haven't been checked against measurements."], "members": [{"member": "0.8 per nm², or 1/4 for each (1×1) cell of the unreconstructed face (a tetragonal cell, with twice the cubic one's area)", "note": "The added atoms lie on the surface, and break none of its back bonds. Still whole: 0 of the 1 HF.", "r²SCAN+rVV10": -2.1, "RPBE": -1.62, "rev-vdW-DF2": -1.89, "HSE06": -1.93}, {"member": "2.5 per nm², or 3/4 for each (1×1) cell of the unreconstructed face (a tetragonal cell, with twice the cubic one's area)", "note": "Back bonds broken in the cell: 6. Added atoms that lie beneath a neighbour, other than H on N, O or a halogen: 0. Still whole: 0 of the 3 HF.", "r²SCAN+rVV10": -2.03, "RPBE": -1.52, "rev-vdW-DF2": -1.81, "HSE06": -1.83}, {"member": "5.0 per nm², or 3/2 for each (1×1) cell of the unreconstructed face (a tetragonal cell, with twice the cubic one's area)", "note": "Back bonds broken in the cell: 12. Added atoms that lie beneath a neighbour, other than H on N, O or a halogen: 0. Still whole: 0 of the 6 HF. Formed, and still on the surface: 2 H₂O (2 bonded to an atom of the surface).", "r²SCAN+rVV10": -2.01, "RPBE": -1.44, "rev-vdW-DF2": -1.79, "HSE06": -1.79}, {"member": "7.4 per nm², or 9/4 for each (1×1) cell of the unreconstructed face (a tetragonal cell, with twice the cubic one's area)", "note": "Back bonds broken in the cell: 16. Added atoms that lie beneath a neighbour, other than H on N, O or a halogen: 0. Still whole: 0 of the 9 HF. Formed, and still on the surface: 4 H₂O (3 bonded to an atom of the surface).", "r²SCAN+rVV10": -1.86, "RPBE": -1.3, "rev-vdW-DF2": -1.65, "HSE06": -1.64}, {"member": "9.9 per nm², or 3 for each (1×1) cell of the unreconstructed face (a tetragonal cell, with twice the cubic one's area)", "note": "Back bonds broken in the cell: 20. Added atoms that lie beneath a neighbour, other than H on N, O or a halogen: 0. Still whole: 0 of the 12 HF. New bonds among the surface's own atoms: 1 Ti–O. Formed, and still on the surface: 3 H₂O (1 bonded to an atom of the surface) and 2 H₃O⁺.", "r²SCAN+rVV10": -1.7, "RPBE": -1.16, "rev-vdW-DF2": -1.51, "HSE06": -1.48}, {"member": "14.9 per nm², or 9/2 for each (1×1) cell of the unreconstructed face (a tetragonal cell, with twice the cubic one's area)", "note": "Back bonds broken in the cell: 30. Added atoms that lie beneath a neighbour, other than H on N, O or a halogen: 2. Atoms other than H, N, O, S and halogens that lie over 1.2 Å from the starting places that they best match: 2 Sr (up to 4.2 Å; 2 lifted by over 1.5 Å, and at most 4.2). Still whole: 4 of the 18 HF. Formed, and still on the surface: 6 H₂O (2 bonded to an atom of the surface).", "r²SCAN+rVV10": -1.45, "RPBE": -1.06, "rev-vdW-DF2": -1.29, "HSE06": -1.28}], "agreement": {"margin": 0.03, "all methods": {"on_each_member's_sign": {"agree": 6, "disagree": 0}, "on_each_pair's_order": {"agree": 14, "disagree": 0, "too_close_to_tell": 1}}, "RPBE against r²SCAN+rVV10": {"on_each_member's_sign": {"agree": 6, "disagree": 0}, "on_each_pair's_order": {"agree": 14, "disagree": 0, "too_close_to_tell": 1}, "mean_difference": 0.508, "mean_absolute_difference_as_percent_of_the_mean_size": 27.4, "mean_absolute_difference_in_changes_between_members_as_percent_of_their_mean_size": 26.7}, "rev-vdW-DF2 against r²SCAN+rVV10": {"on_each_member's_sign": {"agree": 6, "disagree": 0}, "on_each_pair's_order": {"agree": 14, "disagree": 0, "too_close_to_tell": 1}, "mean_difference": 0.202, "mean_absolute_difference_as_percent_of_the_mean_size": 10.9, "mean_absolute_difference_in_changes_between_members_as_percent_of_their_mean_size": 8.9}, "HSE06 against r²SCAN+rVV10": {"on_each_member's_sign": {"agree": 6, "disagree": 0}, "on_each_pair's_order": {"agree": 14, "disagree": 0, "too_close_to_tell": 1}, "mean_difference": 0.2, "mean_absolute_difference_as_percent_of_the_mean_size": 10.8, "mean_absolute_difference_in_changes_between_members_as_percent_of_their_mean_size": 9.6}}}, {"quantity": "the rise of the vacuum level over the slab's inside, in eV", "methods_and_checks": [{"for": ["0.8 per nm², or 1/4 for each (1×1) cell of the unreconstructed face (a tetragonal cell, with twice the cubic one's area)"], "about": "r²SCAN+rVV10, on the lowest structures that a search on learned potentials and DFT's relaxations found. A mean or a change counts from the starting surface. RPBE, rev-vdW-DF2 and HSE06 are single points on the r²SCAN+rVV10 structures and lattice, and of those only rev-vdW-DF2 has dispersion. The cell keeps the untreated lattice, so a modified layer can be strained. Energies have no zero-point, thermal or spin–orbit terms, and none is a barrier. These values haven't been checked against measurements."}, {"for": ["2.5 per nm², or 3/4 for each (1×1) cell of the unreconstructed face (a tetragonal cell, with twice the cubic one's area)", "5.0 per nm², or 3/2 for each (1×1) cell of the unreconstructed face (a tetragonal cell, with twice the cubic one's area)", "7.4 per nm², or 9/4 for each (1×1) cell of the unreconstructed face (a tetragonal cell, with twice the cubic one's area)", "9.9 per nm², or 3 for each (1×1) cell of the unreconstructed face (a tetragonal cell, with twice the cubic one's area)", "14.9 per nm², or 9/2 for each (1×1) cell of the unreconstructed face (a tetragonal cell, with twice the cubic one's area)"], "about": "r²SCAN+rVV10, on the lowest structures that a search on learned potentials and DFT's relaxations found. A mean or a change counts from the starting surface. RPBE, rev-vdW-DF2 and HSE06 are single points on the r²SCAN+rVV10 structures and lattice, and of those only rev-vdW-DF2 has dispersion. The cell keeps the untreated lattice, so a modified layer can be strained. Energies have no zero-point, thermal or spin–orbit terms, and none is a barrier. These values haven't been checked against measurements. A rebuilt layer's shift of levels depends on the structure that its search ended in, which all the methods share. In 76 such layers a second search moved it by a mean 22% (0.24 eV) in r²SCAN+rVV10, and by up to 2 eV, with a change of sign. It moved 78 plain overlayers' shifts by a mean 4%, and seven of those by 0.05 to 0.5 eV."}], "members": [{"member": "0.8 per nm², or 1/4 for each (1×1) cell of the unreconstructed face (a tetragonal cell, with twice the cubic one's area)", "r²SCAN+rVV10": 0.39, "RPBE": 0.39, "rev-vdW-DF2": 0.37, "HSE06": 0.43}, {"member": "2.5 per nm², or 3/4 for each (1×1) cell of the unreconstructed face (a tetragonal cell, with twice the cubic one's area)", "r²SCAN+rVV10": 0.61, "RPBE": 0.61, "rev-vdW-DF2": 0.55, "HSE06": 0.71}, {"member": "5.0 per nm², or 3/2 for each (1×1) cell of the unreconstructed face (a tetragonal cell, with twice the cubic one's area)", "r²SCAN+rVV10": 0.38, "RPBE": 0.4, "rev-vdW-DF2": 0.31, "HSE06": 0.49}, {"member": "7.4 per nm², or 9/4 for each (1×1) cell of the unreconstructed face (a tetragonal cell, with twice the cubic one's area)", "r²SCAN+rVV10": 0.03, "RPBE": 0.05, "rev-vdW-DF2": -0.06, "HSE06": 0.15}, {"member": "9.9 per nm², or 3 for each (1×1) cell of the unreconstructed face (a tetragonal cell, with twice the cubic one's area)", "r²SCAN+rVV10": 0.91, "RPBE": 0.89, "rev-vdW-DF2": 0.81, "HSE06": 1.04}, {"member": "14.9 per nm², or 9/2 for each (1×1) cell of the unreconstructed face (a tetragonal cell, with twice the cubic one's area)", "r²SCAN+rVV10": 0.26, "RPBE": 0.3, "rev-vdW-DF2": 0.21, "HSE06": 0.33}], "agreement": {"margin": 0.03, "all methods": {"on_each_member's_sign": {"agree": 5, "disagree": 1}, "on_each_pair's_order": {"agree": 14, "disagree": 1}}, "RPBE against r²SCAN+rVV10": {"on_each_member's_sign": {"agree": 5, "disagree": 0, "too_close_to_tell": 1}, "on_each_pair's_order": {"agree": 14, "disagree": 0, "too_close_to_tell": 1}, "mean_difference": 0.01, "mean_absolute_difference_as_percent_of_the_mean_size": 3.9, "mean_absolute_difference_in_changes_between_members_as_percent_of_their_mean_size": 7.0}, "rev-vdW-DF2 against r²SCAN+rVV10": {"on_each_member's_sign": {"agree": 5, "disagree": 0, "too_close_to_tell": 1}, "on_each_pair's_order": {"agree": 14, "disagree": 0, "too_close_to_tell": 1}, "mean_difference": -0.065, "mean_absolute_difference_as_percent_of_the_mean_size": 15.1, "mean_absolute_difference_in_changes_between_members_as_percent_of_their_mean_size": 9.7}, "HSE06 against r²SCAN+rVV10": {"on_each_member's_sign": {"agree": 5, "disagree": 0, "too_close_to_tell": 1}, "on_each_pair's_order": {"agree": 14, "disagree": 0, "too_close_to_tell": 1}, "mean_difference": 0.095, "mean_absolute_difference_as_percent_of_the_mean_size": 22.1, "mean_absolute_difference_in_changes_between_members_as_percent_of_their_mean_size": 11.2}}}, {"quantity": "the energy to take off SrF₂(g), in eV", "methods_and_checks": ["r²SCAN+rVV10. Each value is one local removal from the lowest structure that a search found, with ligands from within 5 Å. What stays behind was only relaxed, so a value is an upper bound, and can jump by several eV between members with the atom that was within reach and how well its hole heals. All the methods share those structures, so their agreement doesn't make such a jump a trend in etching. None has been checked against a measurement. RPBE, rev-vdW-DF2 and HSE06 are single points on the r²SCAN+rVV10 structures and lattice, and of those only rev-vdW-DF2 has dispersion. The cell keeps the untreated lattice, so a modified layer can be strained. Energies have no zero-point, thermal or spin–orbit terms, and none is a barrier."], "members": [{"member": "2.5 per nm², or 3/4 for each (1×1) cell of the unreconstructed face (a tetragonal cell, with twice the cubic one's area)", "note": "Bonds cut: 7 Sr–O, 3 Sr–F and 4 Ti–F. It had 1 of its 2 ligands, and took 1 from other atoms.", "r²SCAN+rVV10": 5.18, "RPBE": 2.9, "rev-vdW-DF2": 4.53, "HSE06": 4.14}, {"member": "5.0 per nm², or 3/2 for each (1×1) cell of the unreconstructed face (a tetragonal cell, with twice the cubic one's area)", "note": "Bonds cut: 7 Sr–O, 1 Sr–F and 3 Ti–F. It had 1 of its 2 ligands, and took 1 from other atoms.", "r²SCAN+rVV10": 5.8, "RPBE": 3.26, "rev-vdW-DF2": 5.09, "HSE06": 4.71}, {"member": "7.4 per nm², or 9/4 for each (1×1) cell of the unreconstructed face (a tetragonal cell, with twice the cubic one's area)", "note": "Bonds cut: 8 Sr–O, 1 Sr–F and 2 Ti–F. It had 1 of its 2 ligands, but by the net change it left 1 of those behind, and took 2 from other atoms.", "r²SCAN+rVV10": 5.58, "RPBE": 3.0, "rev-vdW-DF2": 4.88, "HSE06": 4.5}, {"member": "9.9 per nm², or 3 for each (1×1) cell of the unreconstructed face (a tetragonal cell, with twice the cubic one's area)", "note": "Bonds cut: 8 Sr–O, 1 Sr–F and 2 Ti–F. It had 1 of its 2 ligands, but by the net change it left 1 of those behind, and took 2 from other atoms.", "r²SCAN+rVV10": 5.88, "RPBE": 3.19, "rev-vdW-DF2": 5.12, "HSE06": 4.77}, {"member": "14.9 per nm², or 9/2 for each (1×1) cell of the unreconstructed face (a tetragonal cell, with twice the cubic one's area)", "note": "Bonds cut: 2 Sr–O, 3 Sr–F and 2 F–H. It had 2 of its 2 ligands already.", "r²SCAN+rVV10": 4.99, "RPBE": 3.61, "rev-vdW-DF2": 4.48, "HSE06": 4.35}], "agreement": {"margin": 0.03, "all methods": {"on_each_member's_sign": {"agree": 5, "disagree": 0}, "on_each_pair's_order": {"agree": 5, "disagree": 5}}, "RPBE against r²SCAN+rVV10": {"on_each_member's_sign": {"agree": 5, "disagree": 0}, "on_each_pair's_order": {"agree": 5, "disagree": 5}, "mean_difference": -2.29, "mean_absolute_difference_as_percent_of_the_mean_size": 41.8, "mean_absolute_difference_in_changes_between_members_as_percent_of_their_mean_size": 121.7}, "rev-vdW-DF2 against r²SCAN+rVV10": {"on_each_member's_sign": {"agree": 5, "disagree": 0}, "on_each_pair's_order": {"agree": 9, "disagree": 0, "too_close_to_tell": 1}, "mean_difference": -0.666, "mean_absolute_difference_as_percent_of_the_mean_size": 12.1, "mean_absolute_difference_in_changes_between_members_as_percent_of_their_mean_size": 23.3}, "HSE06 against r²SCAN+rVV10": {"on_each_member's_sign": {"agree": 5, "disagree": 0}, "on_each_pair's_order": {"agree": 9, "disagree": 1}, "mean_difference": -0.992, "mean_absolute_difference_as_percent_of_the_mean_size": 18.1, "mean_absolute_difference_in_changes_between_members_as_percent_of_their_mean_size": 41.2}}}, {"quantity": "the energy to take off H₂O(g), in eV", "methods_and_checks": ["r²SCAN+rVV10. Each value is one local removal from the lowest structure that a search found, with ligands from within 5 Å. What stays behind was only relaxed, so a value is an upper bound, and can jump by several eV between members with the atom that was within reach and how well its hole heals. All the methods share those structures, so their agreement doesn't make such a jump a trend in etching. None has been checked against a measurement. RPBE, rev-vdW-DF2 and HSE06 are single points on the r²SCAN+rVV10 structures and lattice, and of those only rev-vdW-DF2 has dispersion. The cell keeps the untreated lattice, so a modified layer can be strained. Energies have no zero-point, thermal or spin–orbit terms, and none is a barrier."], "members": [{"member": "2.5 per nm², or 3/4 for each (1×1) cell of the unreconstructed face (a tetragonal cell, with twice the cubic one's area)", "note": "Bonds cut: 1 Ti–O and 1 O–H. It had 1 of its 2 ligands, and took 1 from other atoms.", "r²SCAN+rVV10": 1.42, "RPBE": 0.85, "rev-vdW-DF2": 1.24, "HSE06": 1.19}, {"member": "5.0 per nm², or 3/2 for each (1×1) cell of the unreconstructed face (a tetragonal cell, with twice the cubic one's area)", "note": "Bonds cut: 1 Ti–O. It had 2 of its 2 ligands already.", "r²SCAN+rVV10": 1.42, "RPBE": 0.67, "rev-vdW-DF2": 1.23, "HSE06": 1.13}, {"member": "7.4 per nm², or 9/4 for each (1×1) cell of the unreconstructed face (a tetragonal cell, with twice the cubic one's area)", "note": "Bonds cut: none. It had 2 of its 2 ligands already.", "r²SCAN+rVV10": 0.87, "RPBE": 0.42, "rev-vdW-DF2": 0.77, "HSE06": 0.67}, {"member": "9.9 per nm², or 3 for each (1×1) cell of the unreconstructed face (a tetragonal cell, with twice the cubic one's area)", "note": "Bonds cut: none. It had 2 of its 2 ligands already.", "r²SCAN+rVV10": 0.79, "RPBE": 0.37, "rev-vdW-DF2": 0.73, "HSE06": 0.59}, {"member": "14.9 per nm², or 9/2 for each (1×1) cell of the unreconstructed face (a tetragonal cell, with twice the cubic one's area)", "note": "Bonds cut: 1 Sr–O. It had 2 of its 2 ligands already.", "r²SCAN+rVV10": 1.03, "RPBE": 0.57, "rev-vdW-DF2": 0.93, "HSE06": 0.79}], "agreement": {"margin": 0.03, "all methods": {"on_each_member's_sign": {"agree": 5, "disagree": 0}, "on_each_pair's_order": {"agree": 9, "disagree": 0, "too_close_to_tell": 1}}, "RPBE against r²SCAN+rVV10": {"on_each_member's_sign": {"agree": 5, "disagree": 0}, "on_each_pair's_order": {"agree": 9, "disagree": 0, "too_close_to_tell": 1}, "mean_difference": -0.53, "mean_absolute_difference_as_percent_of_the_mean_size": 47.9, "mean_absolute_difference_in_changes_between_members_as_percent_of_their_mean_size": 43.1}, "rev-vdW-DF2 against r²SCAN+rVV10": {"on_each_member's_sign": {"agree": 5, "disagree": 0}, "on_each_pair's_order": {"agree": 9, "disagree": 0, "too_close_to_tell": 1}, "mean_difference": -0.126, "mean_absolute_difference_as_percent_of_the_mean_size": 11.4, "mean_absolute_difference_in_changes_between_members_as_percent_of_their_mean_size": 18.8}, "HSE06 against r²SCAN+rVV10": {"on_each_member's_sign": {"agree": 5, "disagree": 0}, "on_each_pair's_order": {"agree": 9, "disagree": 0, "too_close_to_tell": 1}, "mean_difference": -0.232, "mean_absolute_difference_as_percent_of_the_mean_size": 21.0, "mean_absolute_difference_in_changes_between_members_as_percent_of_their_mean_size": 12.2}}}, {"quantity": "the energy to take off TiF₄(g), in eV", "methods_and_checks": ["r²SCAN+rVV10. Each value is one local removal from the lowest structure that a search found, with ligands from within 5 Å. What stays behind was only relaxed, so a value is an upper bound, and can jump by several eV between members with the atom that was within reach and how well its hole heals. All the methods share those structures, so their agreement doesn't make such a jump a trend in etching. None has been checked against a measurement. RPBE, rev-vdW-DF2 and HSE06 are single points on the r²SCAN+rVV10 structures and lattice, and of those only rev-vdW-DF2 has dispersion. The cell keeps the untreated lattice, so a modified layer can be strained. Energies have no zero-point, thermal or spin–orbit terms, and none is a barrier."], "members": [{"member": "5.0 per nm², or 3/2 for each (1×1) cell of the unreconstructed face (a tetragonal cell, with twice the cubic one's area)", "note": "Bonds cut: 4 Ti–F, 4 Ti–O and 4 Sr–F. It had 2 of its 4 ligands, and took 2 from other atoms.", "r²SCAN+rVV10": 6.14, "RPBE": 3.39, "rev-vdW-DF2": 5.28, "HSE06": 5.0}, {"member": "7.4 per nm², or 9/4 for each (1×1) cell of the unreconstructed face (a tetragonal cell, with twice the cubic one's area)", "note": "Bonds cut: 3 Ti–O, 6 Sr–F and 4 Ti–F. It had 3 of its 4 ligands, and took 1 from other atoms.", "r²SCAN+rVV10": 6.01, "RPBE": 2.87, "rev-vdW-DF2": 5.05, "HSE06": 4.71}, {"member": "9.9 per nm², or 3 for each (1×1) cell of the unreconstructed face (a tetragonal cell, with twice the cubic one's area)", "note": "Bonds cut: 3 Ti–O, 4 Sr–F and 3 Ti–F. It had 3 of its 4 ligands, and took 1 from other atoms.", "r²SCAN+rVV10": 4.63, "RPBE": 1.68, "rev-vdW-DF2": 3.82, "HSE06": 3.29}, {"member": "14.9 per nm², or 9/2 for each (1×1) cell of the unreconstructed face (a tetragonal cell, with twice the cubic one's area)", "note": "Bonds cut: 4 Ti–O, 3 Sr–F, 2 F–H and 1 Ti–F. It had 2 of its 4 ligands, and took 2 from other atoms.", "r²SCAN+rVV10": 3.47, "RPBE": 1.94, "rev-vdW-DF2": 2.92, "HSE06": 2.9}], "agreement": {"margin": 0.03, "all methods": {"on_each_member's_sign": {"agree": 4, "disagree": 0}, "on_each_pair's_order": {"agree": 5, "disagree": 1}}, "RPBE against r²SCAN+rVV10": {"on_each_member's_sign": {"agree": 4, "disagree": 0}, "on_each_pair's_order": {"agree": 5, "disagree": 1}, "mean_difference": -2.59, "mean_absolute_difference_as_percent_of_the_mean_size": 51.2, "mean_absolute_difference_in_changes_between_members_as_percent_of_their_mean_size": 53.6}, "rev-vdW-DF2 against r²SCAN+rVV10": {"on_each_member's_sign": {"agree": 4, "disagree": 0}, "on_each_pair's_order": {"agree": 6, "disagree": 0}, "mean_difference": -0.795, "mean_absolute_difference_as_percent_of_the_mean_size": 15.7, "mean_absolute_difference_in_changes_between_members_as_percent_of_their_mean_size": 13.6}, "HSE06 against r²SCAN+rVV10": {"on_each_member's_sign": {"agree": 4, "disagree": 0}, "on_each_pair's_order": {"agree": 6, "disagree": 0}, "mean_difference": -1.09, "mean_absolute_difference_as_percent_of_the_mean_size": 21.5, "mean_absolute_difference_in_changes_between_members_as_percent_of_their_mean_size": 26.3}}}]}